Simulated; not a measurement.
{"material": "R-3m BaNiF₆(10-10) on Pnma Sr₃GeO(010)", "family": "junctions of semiconductors and insulators", "design": {"substrate": "Sr3GeO", "film": "BaNiF6", "fit": 1}, "method": "Our DFT code. r²SCAN+rVV10 with PAW at 480 eV and a dipole correction, on two stoichiometric slabs that meet at one interface, in vacuum. A metal's slab is about 12 Å thick, and another's about 18 to 22 Å, or less in the densest crystals. The learned potential PET-MAD, with D3, thins the strained film, relaxes each slab's far face, and searches the placings of a few stored endings. It moves a magnetic metal, and some other magnets, only as a whole, and those thin as a usual metal does. For up to three pairs of endings, DFT then relaxes up to 6 Å on each side of the interface, with the rest of the film rigid, and the same atoms of each slab alone. The values are those of the pair with the highest work of separation less the cost of its two cuts, which is the potential's less what the bare slabs gain in DFT. Band edges are the unstrained bulk crystals' in HSE06, plus spin–orbit shifts from r²SCAN in VASP where an element is as heavy as Cu (in a magnet, only with Se, Br, Te or I). They are lined up by the atoms' potentials in each slab's middle, and followed to the interface along any field there. Where a metal's carriers enter r²SCAN's own bands, they are read just behind the relaxed atoms. The crystals were relaxed once beforehand in VASP's r²SCAN+rVV10, and PET-MAD ranked their faces.", "check_against_measurements": {"summary": "The valence offsets were compared with published measurements on 103 pairs, whatever face was measured, and the conduction offsets on 40, many of them derived from measured gaps. They were 0.91 and 0.93 eV off (root mean square). Half of the valence offsets were within 0.38 eV, but 19 missed by over 1 eV, and the worst by 3.9 eV. Sorted afterwards, those with a face that is said to be made neutral by a partly filled plane, or with a warning of a field, did no better than predicting no change, and those with a gap of over 6 eV were about 1.2 eV off. The work and the dipole are unchecked. About a fifth of the library was added after this comparison: most of its magnets, ordered alloys and semimetals, every crystal of over 24 atoms, and those with Pr, Nd or a noble gas.", "properties": {"valence offset": {"bar": "missed, with a mean error in a change of 0.92 eV, against a bar of 0.35 and 1.76 for predicting no change", "least_change_taken_as_resolved": "0.95 eV"}, "conduction offset": {"bar": "missed, with a mean error in a change of 0.70 eV, against a bar of 0.35 and 1.42 for predicting no change", "least_change_taken_as_resolved": "0.95 eV"}}}, "no_result": "In the learned potential PET-MAD the two crystals' atoms mix at once, so the search found no abrupt interface.", "run_times": ["HSE06 band edges of a bulk crystal in our DFT code (20 atoms): 9 s on 60 vCPUs (AMD EPYC).", "r²SCAN+rVV10 potentials and edges of a bulk crystal in our DFT code, 2 runs (8 to 20 atoms): 6 to 9 s each on 16 vCPUs (AMD EPYC).", "HSE06 band edges of a bulk crystal in our DFT code (8 atoms): 9 s on 16 vCPUs (AMD EPYC)."]}